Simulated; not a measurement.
{"series": "Adsorption of fluorinating gases on fluorinated bixbyite In₂O₃(111), with 3.4 bridging F per nm²", "what_changes": "the gas", "about": "These values are gathered from the members' own records, and the series may have further members that aren't given here. A pair of members is compared in the methods that have both. The methods disagree on it if two put it in opposite orders, each by more than any stated margin, and it's otherwise too close to tell if one is within that margin. Signs are counted likewise. A percentage is null where the mean size is within the margin. Agreement between methods doesn't show that they're right.", "quantities": [{"quantity": "adsorption energy, in eV", "methods_and_checks": ["Plane-wave PAW DFT, with one adsorbate in a periodic slab's cell. A learned potential proposed the poses, r²SCAN+rVV10 relaxed the best, and the other functionals took its lowest structure, which they relaxed again on metals and left as it was elsewhere, so another form may be lower in them. Each value is for the lowest structure found in which the adsorbate stays whole, counted from the clean slab and the free adsorbate, and is negative for binding. A member that reacted in every start, or in effect in its lowest structure, is missing. Reactions weren't searched for and no barrier was calculated, so a member with no remark on a lower product may be only metastable too. Members can also differ in their cell, as each one's coverage shows, and unlike surfaces in their slab's thickness and in how fully they're ended."], "members": [{"member": "HF", "note": "0.6 per nm²; F bonded to the surface's In at 2.11 Å, hydrogen-bonded, with 1 F–H bond much stretched, with 1 In–F bond of the slab opened; the search also met a lower product of a reaction, at -1.22 eV in r²SCAN+rVV10; its class is unchecked against measurements; its own record has a doubt", "r²SCAN+rVV10": -1.16, "rev-vdW-DF2": -0.93, "RPBE-D3": -0.73, "HSE06-D3": -1.09, "ωB97M-V": -1.04}, {"member": "F2", "note": "0.6 per nm²; F bonded to the surface's In at 2.31 Å; the search also met a lower product of a reaction, at -3.53 eV in r²SCAN+rVV10; its class is unchecked against measurements", "r²SCAN+rVV10": -0.46, "rev-vdW-DF2": -0.48, "RPBE-D3": -0.31, "HSE06-D3": 0.15, "ωB97M-V": 0.38}, {"member": "NF3", "note": "0.6 per nm²; N partly bonded to the surface's In at 2.73 Å; the search also met a lower product of a reaction, at -4.78 eV in r²SCAN+rVV10; its class is unchecked against measurements", "r²SCAN+rVV10": -0.44, "rev-vdW-DF2": -0.27, "RPBE-D3": -0.17, "HSE06-D3": -0.3, "ωB97M-V": -0.41}, {"member": "SF6", "note": "0.6 per nm²; no bond to the surface; its class is unchecked against measurements", "r²SCAN+rVV10": -0.47, "rev-vdW-DF2": -0.29, "RPBE-D3": -0.27, "HSE06-D3": -0.4, "ωB97M-V": -0.44}, {"member": "ClF3", "note": "0.6 per nm²; F bonded to the surface's In at 2.10 Å, with 1 Cl–F bond much stretched; the search also met a lower product of a reaction, at -2.93 eV in r²SCAN+rVV10; its class is unchecked against measurements; its own record has a doubt", "r²SCAN+rVV10": -1.5, "rev-vdW-DF2": -1.3, "RPBE-D3": -1.08, "HSE06-D3": -1.2, "ωB97M-V": -1.13}, {"member": "XeF2", "note": "0.6 per nm²; F bonded to the surface's In at 2.27 Å; the search also met a lower product of a reaction, at -1.14 eV in r²SCAN+rVV10; its class is unchecked against measurements", "r²SCAN+rVV10": -0.87, "rev-vdW-DF2": -0.69, "RPBE-D3": -0.58, "HSE06-D3": -0.82, "ωB97M-V": -0.89}], "agreement": {"margin": 0.05, "all methods": {"on_each_member's_sign": {"agree": 5, "disagree": 1}, "on_each_pair's_order": {"agree": 12, "disagree": 2, "too_close_to_tell": 1}}, "rev-vdW-DF2 against r²SCAN+rVV10": {"on_each_member's_sign": {"agree": 6, "disagree": 0}, "on_each_pair's_order": {"agree": 12, "disagree": 0, "too_close_to_tell": 3}, "mean_difference": 0.157, "mean_absolute_difference_as_percent_of_the_mean_size": 20.0, "mean_absolute_difference_in_changes_between_members_as_percent_of_their_mean_size": 17.2}, "RPBE-D3 against r²SCAN+rVV10": {"on_each_member's_sign": {"agree": 6, "disagree": 0}, "on_each_pair's_order": {"agree": 12, "disagree": 0, "too_close_to_tell": 3}, "mean_difference": 0.293, "mean_absolute_difference_as_percent_of_the_mean_size": 35.9, "mean_absolute_difference_in_changes_between_members_as_percent_of_their_mean_size": 26.7}, "HSE06-D3 against r²SCAN+rVV10": {"on_each_member's_sign": {"agree": 5, "disagree": 1}, "on_each_pair's_order": {"agree": 12, "disagree": 0, "too_close_to_tell": 3}, "mean_difference": 0.207, "mean_absolute_difference_as_percent_of_the_mean_size": 25.3, "mean_absolute_difference_in_changes_between_members_as_percent_of_their_mean_size": 45.6}, "ωB97M-V against r²SCAN+rVV10": {"on_each_member's_sign": {"agree": 5, "disagree": 1}, "on_each_pair's_order": {"agree": 12, "disagree": 0, "too_close_to_tell": 3}, "mean_difference": 0.228, "mean_absolute_difference_as_percent_of_the_mean_size": 28.8, "mean_absolute_difference_in_changes_between_members_as_percent_of_their_mean_size": 69.4}}}]}